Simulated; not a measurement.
{"series": "Adsorption of ClF3 on H-ended (100) faces", "what_changes": "the semiconductor", "about": "These values are gathered from the members' own records, and the series may have further members that aren't given here. A pair of members is compared in the methods that have both. The methods disagree on it if two put it in opposite orders, each by more than any stated margin, and it's otherwise too close to tell if one is within that margin. Signs are counted likewise. A percentage is null where the mean size is within the margin. Agreement between methods doesn't show that they're right.", "quantities": [{"quantity": "adsorption energy, in eV", "methods_and_checks": ["Plane-wave PAW DFT, with one adsorbate in a periodic slab's cell. A learned potential proposed the poses, r²SCAN+rVV10 relaxed the best, and the other functionals took its lowest structure, which they relaxed again on metals and left as it was elsewhere, so another form may be lower in them. Each value is for the lowest structure found in which the adsorbate stays whole, counted from the clean slab and the free adsorbate, and is negative for binding. A member that reacted in every start, or in effect in its lowest structure, is missing. Reactions weren't searched for and no barrier was calculated, so a member with no remark on a lower product may be only metastable too. Members can also differ in their cell, as each one's coverage shows, and unlike surfaces in their slab's thickness and in how fully they're ended."], "members": [{"member": "Si(100)-(2×1), with one H on each dimer atom", "note": "0.8 per nm²; Cl partly bonded to the surface's H at 1.94 Å; the search also met a lower product of a reaction, at -11.08 eV in r²SCAN+rVV10; its class is unchecked against measurements", "r²SCAN+rVV10": -0.44, "rev-vdW-DF2": -0.5, "RPBE-D3": -0.37, "HSE06-D3": -0.24, "ωB97M-V": -0.09}, {"member": "Si₀.₅Ge₀.₅(100)-(2×1), with one H on each dimer atom", "note": "0.8 per nm²; Cl partly bonded to the surface's H at 1.71 Å; the search also met a lower product of a reaction, at -10.01 eV in r²SCAN+rVV10; its class is unchecked against measurements", "r²SCAN+rVV10": -0.55, "rev-vdW-DF2": -0.66, "RPBE-D3": -0.54, "HSE06-D3": -0.25, "ωB97M-V": 0.09}, {"member": "Ge(100)-(2×1), with one H on each dimer atom", "note": "0.8 per nm²; Cl partly bonded to the surface's H at 1.69 Å; the search also met a lower product of a reaction, at -5.25 eV in r²SCAN+rVV10; its class is unchecked against measurements", "r²SCAN+rVV10": -0.55, "rev-vdW-DF2": -0.67, "RPBE-D3": -0.58, "HSE06-D3": -0.25, "ωB97M-V": 0.12}], "agreement": {"margin": 0.05, "all methods": {"on_each_member's_sign": {"agree": 1, "disagree": 2}, "on_each_pair's_order": {"agree": 0, "disagree": 2, "too_close_to_tell": 1}}, "rev-vdW-DF2 against r²SCAN+rVV10": {"on_each_member's_sign": {"agree": 3, "disagree": 0}, "on_each_pair's_order": {"agree": 2, "disagree": 0, "too_close_to_tell": 1}, "mean_difference": -0.0967, "mean_absolute_difference_as_percent_of_the_mean_size": 18.8, "mean_absolute_difference_in_changes_between_members_as_percent_of_their_mean_size": 54.5}, "RPBE-D3 against r²SCAN+rVV10": {"on_each_member's_sign": {"agree": 3, "disagree": 0}, "on_each_pair's_order": {"agree": 2, "disagree": 0, "too_close_to_tell": 1}, "mean_difference": 0.0167, "mean_absolute_difference_as_percent_of_the_mean_size": 7.1, "mean_absolute_difference_in_changes_between_members_as_percent_of_their_mean_size": 90.9}, "HSE06-D3 against r²SCAN+rVV10": {"on_each_member's_sign": {"agree": 3, "disagree": 0}, "on_each_pair's_order": {"agree": 0, "disagree": 0, "too_close_to_tell": 3}, "mean_difference": 0.267, "mean_absolute_difference_as_percent_of_the_mean_size": 51.9, "mean_absolute_difference_in_changes_between_members_as_percent_of_their_mean_size": 90.9}, "ωB97M-V against r²SCAN+rVV10": {"on_each_member's_sign": {"agree": 1, "disagree": 2}, "on_each_pair's_order": {"agree": 0, "disagree": 2, "too_close_to_tell": 1}, "mean_difference": 0.553, "mean_absolute_difference_as_percent_of_the_mean_size": 107.8, "mean_absolute_difference_in_changes_between_members_as_percent_of_their_mean_size": 290.9}}}]}